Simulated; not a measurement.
{"material": "amorphous Si₇₁N₁₇H₇O₅ at 1.530 g/cm³", "nominal_atomic_percent": {"H": 7.0, "N": 17.0, "O": 5.0, "Si": 71.0}, "how_its_cells_were_made": "Learned potentials, and not DFT, cooled six melts of 100 to 160 atoms. What became of them is those potentials' outcome in so small a cell, and needn't hold for a real film.", "remarks": ["Some of these results are doubtful; see the notes after them."], "no_result": "Its thermal conductivity was to be calculated by the theory of Allen and Feldman, in r²SCAN+rVV10 by the DFT code. Our mean needs 3 amorphous cells with a value, and it had 0.", "notes_on_the_results": {"remarks": ["At this density 6 of the 6 melts ended with a large hole, or with no network that runs through the cell in all three directions, and are left out."]}}